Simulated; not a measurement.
{"formula": "RaPrCuS3", "space_group": "Cmcm", "property": "orbital make-up of the electronic states", "method": {"name": "r²SCAN+rVV10, with Löwdin's projections of the states", "program": "our DFT code", "known_error": "In our tests on 61 crystals, our DFT code and VASP agreed within 0.05 eV on a centre and 1 point on a share nine times in ten, but another choice of orbitals often changes a share by 10 to 60% of itself, and typically moves a centre by 0.1 eV, or by 0.3 for an early metal's d and 0.7 for a metal's p."}, "notes": ["Our DFT code projects the states on free atoms' orbitals, made orthogonal by Löwdin's method, and our own script averages over energy, so counts and shares are approximate.", "A shell's centre is the mean energy of the middle 80% of its filled states, over all its element's atoms, and its marks are the means around their 10% and 90% points. Its count includes its share of the bonds, so a formally empty shell has one too.", "Energies are from the valence-band top, and states are counted down to −12 eV, or −17 for Pr 5d and S 3p. A shell may have gaps between its marks, so its centre is a mean and needn't be a level. Weight in a distant band can pull a mark far out, and the centre too.", "The shares of the highest filled and the lowest empty state are means over any states that are degenerate with them. Those within 0.3 eV can differ, since a flatter band nearby can outweigh that state.", "The rest of the states lies in shells that aren't named, such as most elements' outer s, or in no orbital, as between the atoms. Most metals' empty p shells aren't projected on, so their neighbours' counts and shares take in part of that weight.", "The empty d shell of Ra is projected on for the shares, and not for the counts.", "The d shells of Ra and Pr are wide enough to take in part of the neighbours' states, so their weight in the filled states can be too high.", "The values leave out spin–orbit coupling.", "The remaining notes are on the crystal's structure and ground state.", "Nearly all the compounds of Ra from which the hull is built are copies of like elements' compounds, so a missing competing phase is likelier than usual.", "Pr is calculated as trivalent, with its 4f electrons held in the core, so their moment and levels are left out. Its PAW file is pslibrary's, regenerated with an added f projector that was set by agreement with VASP.", "r²SCAN+rVV10 puts Cu's and Ag's filled d levels too high, so such a compound's gap is typically 0.6 to 1.1 eV too narrow, and can close.", "The ground state's values with spin–orbit coupling are our DFT code's without it, plus the changes that VASP finds in r²SCAN, since our DFT code can't add it with our PAW files that hold 4f electrons in the core."], "structure": {"cell": {"a": 4.13, "b": 13.791, "c": 10.63}, "sites": [["Ra", "4c", 0, 0.2578, 0.25], ["Pr", "4a", 0, 0, 0], ["Cu", "4c", 0, 0.5347, 0.25], ["S", "4c", 0, 0.937, 0.25], ["S", "8f", 0, 0.3666, 0.5706]], "relaxed_in": "r²SCAN+rVV10", "starting_structure": "a guess, made by putting other elements into another crystal's structure, with its cell estimated from like compounds, by learned potentials and a fit to DFT's volumes"}, "values": {"filled_shells": {"Pr 5d": {"electrons_per_atom": 2.0, "centre_eV": null, "lower_mark_eV": null, "upper_mark_eV": -0.9}, "Cu 3d": {"electrons_per_atom": 9.7, "centre_eV": -1.58, "lower_mark_eV": -3.1, "upper_mark_eV": -0.5}, "S 3p": {"electrons_per_atom": 5.0, "centre_eV": -2.54, "lower_mark_eV": -4.0, "upper_mark_eV": -0.7}}, "shares_within_0.3_eV_of_the_valence_band_top_percent": {"S 3p": 49, "Cu 3d": 45, "Pr 5d": 2, "Ra 6d": 2, "the rest": 3}, "shares_within_0.3_eV_of_the_conduction_band_bottom_percent": {"Pr 5d": 52, "Ra 6d": 31, "S 3p": 6, "Cu 3d": 5, "the rest": 6}, "shares_of_the_highest_filled_state_percent": {"S 3p": 56, "Cu 3d": 42, "the rest": 2}, "shares_of_the_lowest_empty_state_percent": {"Pr 5d": 50, "Ra 6d": 34, "Cu 3d": 6, "S 3p": 5, "the rest": 5}}, "ground_state": {"method": "r²SCAN+rVV10", "program": "our DFT code", "energy_above_hull_meV_per_atom": 0, "magnetic_order_without_4f_moments": "none"}, "notes_on_the_results": {"notes": ["Part of Pr 5d lies far down, among the s bands, which pull its lower mark down to −11.7 eV, and can pull its centre too, which comes out at −3.61 eV, so neither is given as a value."]}, "run_times": {"this_property": ["Our DFT code, r²SCAN+rVV10 single point with density of states, 2 runs (12 atoms, 147 k-points, 1,176-point k-mesh for the density of states): 56 to 61 s each on 16 vCPUs (Intel Xeon).", "Of these, the runs added for the analysis of the shells (methods run: r²SCAN+rVV10) used 15 vCPU-minutes.", "Of these, the runs added for the analysis of the band edges (methods run: r²SCAN+rVV10) used 16 vCPU-minutes.", "A calculation may also rest on runs that weren't added for it."]}}